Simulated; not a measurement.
{"series": "Thermal ALD on Mo(111) from Mo(C6H6)2", "what_changes": "the co-reactant", "about": "These values are gathered from the members' own records, and the series may have further members that aren't given here. A pair of members is compared in the methods that have both. The methods disagree on it if two put it in opposite orders, each by more than any stated margin, and it's otherwise too close to tell if one is within that margin. Signs are counted likewise. A percentage is null where the mean size is within the margin. Agreement between methods doesn't show that they're right.", "quantities": [{"quantity": "the lowest temperature at which the film grows, limited or not, in K", "methods_and_checks": ["Our own mean-field simulations of thermal ALD on one face of the film, every 25 °C from 50 to 650 °C, with rate constants from plane-wave DFT: rev-vdW-DF2's structures and vibrations, and each functional's single points. Doses are 10 Pa of the precursor for 2 s and 100 Pa of each co-reactant for 10 s. optB88-vdW is close kin to rev-vdW-DF2, and RPBE has no dispersion, which can give a molecule a false barrier to landing. The model has only the film's own surface and buries free carbon only where a quantity says so, so it can miss the decomposition that ends a real window. It assumes that by-products never return, so that an uphill cycle can run, that a dose of Si or B limits itself, and that just one layer of a compound film can react in a cycle, and mixes freely. It also assumes that H and a co-reactant's own species don't crowd the precursor's, though in DFT's layers they do. Many windows rest on that, so a note gives rev-vdW-DF2's value with shared crowding where it differs. Each cycle has its own list of steps, whose choice can change a carbon-bearing precursor's growth hundreds of times, and decide whether there is any. A full layer can jam, since a step's products need their whole size in it, which can give a false lack of growth. Growth can be very sensitive to those sizes: making one residue 7% smaller cut one cycle's a hundredfold, and giving fragments that differ only in H their own sizes, in place of one, moved some onsets by over 200 K, in several functionals alike. Growth counts as the film's where it's near its composition, the precursor doesn't go on depositing with its residues, and no one foreign solid stays favoured, with over one atom a nm² of its foreign elements on the face, through all the doses (in unlimited growth, the precursor's) of the last cycle, or of most of the last ones where they swing. One usually is after some dose, so a real film may be impure. Growth doesn't count as self-limited where a longer dose of the precursor, or of a co-reactant with Al or Zn, was found to raise the deposit steeply, to several layers. All four functionals put every checked deposition from a halide, a carbonyl or RuO4 too far uphill, by about half of its enthalpy's mean size, so a lack of growth, or etching, may be false even where they agree. This model missed our pass mark against published processes (70% of each outcome right, and temperatures within 50 K, better than guessing their median and 75% in order). So did an earlier version, whose cases guided its changes. It ran at its own doses, on flat faces, and is fitted to no case, but wasn't built blind to any. Growth counted, self-limited or not, at any temperature that the paper tried, unless one foreign solid stayed favoured. The figures are rev-vdW-DF2's. Its new cases are too few for a pass. Of 6 processes that grew the metal, it grew it in 3, but all of those are just old cases with one more dose. In 6 that grew an oxide or a nitride, it grew no metal, but nothing else either. For 7 precursors, its temperatures of decomposition were a mean 219 K from the published ones (42% of the absolute temperature; +162 K with its sign), or 120 K (23%; +40 K) if their carbon can become graphite, against 85 K for guessing their median. Many of the published ones are only upper bounds, and one is disputed. On the old cases, which are no test of the changes, it grew the metal in 19 of the 24 that did (RPBE in 4, and rev-vdW-DF2 in 2 if every adsorbate crowds every other), and wrongly in 3 of the 11 that didn't. It was off by 78 K (16%; +58 K) in 18 lowest reported temperatures of growth, against 47 K for guessing, and by 267 K (50%; +255 K) in 8 of decomposition, or 126 K (24%; +37 K) with graphite, against 86 K. Temperatures outside 50 to 650 °C count as those ends, and without graphite 9 of the 15 precursors didn't decompose below 650 °C. Most of the processes that grew the metal burn the ligands of Ru, Rh or Ir, and none confirms the model's growth from a chloride, or of a silicide or an aluminide. The model also missed our pass mark on published processes for Co, Cu, Ni, Pt, W and four nitrides, with no silicide or aluminide among them. They were listed beforehand, but the model was then changed after runs on closely related cycles, and a few weren't calculated. In rev-vdW-DF2 it grew the metal in 13 of 15 that did (7 if every adsorbate crowds every other, and 4 in RPBE), though two of those were only a Cu precursor's own decomposition. The count stayed at 13 until more of nitrogen's steps were added, which made it 14, but that came after these results had been seen, so the gain is no test. It grew the metal in just 2 of 12 more that had been set aside as poorer tests. It grew a conducting nitride in 2 of 10 that did, and only from 450 °C. Of 28 that gave an oxide, another nitride or nothing, it wrongly grew the conductor in 11 (4 with that crowding), and nothing in 14. With O₂ or O₃ as the only co-reactant, all 12 processes of Co, Cu, Ni and W really gave oxides, but it gave the metal in 7. It was off by a mean 122 K (23% of the absolute temperature; +89 K with its sign) in 11 lowest reported temperatures of growth, most of all on the nitrides, against 79 K for guessing their median. In 11 temperatures of decomposition, many only bounds and none on Cu or Ni, it was off by 264 K (51%; +264 K), or 135 K (26%; +84 K) with graphite, against 66 K. Those figures count as 650 °C the 2 that didn't grow below that, and the 7 that didn't decompose (1 with graphite)."], "members": [{"member": "CH3OH", "note": "None up to 923 K in rev-vdW-DF2, r²SCAN+rVV10, optB88-vdW and RPBE. The precursor's carbon has no sink in the model's main runs, so any that stays shuts the face, and limits the growth by assumption. A lack of deposition by the precursor alone, or a window's upper end, is therefore no sign that it's stable. In the other limit, if its carbon can also become graphite with no barrier, which may be too easy, the precursor alone first goes on depositing at 250 °C in rev-vdW-DF2. Only bare C atoms and chains become graphite, so any other fragments can jam the face, and delay that by over 100 K."}, {"member": "H2", "note": "None up to 923 K in rev-vdW-DF2, r²SCAN+rVV10, optB88-vdW and RPBE. The cycles already deposit from 323 K in rev-vdW-DF2 (solid MoC), and only the favouring of that solid keeps this from counting. How much of it would form wasn't calculated. The precursor's carbon has no sink in the model's main runs, so any that stays shuts the face, and limits the growth by assumption. A lack of deposition by the precursor alone, or a window's upper end, is therefore no sign that it's stable. In the other limit, if its carbon can also become graphite with no barrier, which may be too easy, the precursor alone first goes on depositing at 250 °C in rev-vdW-DF2. Only bare C atoms and chains become graphite, so any other fragments can jam the face, and delay that by over 100 K."}, {"member": "H2O", "note": "None up to 923 K in RPBE. With shared crowding, none. The cycles already deposit from 448 K in rev-vdW-DF2 (solid MoO2), 473 K in r²SCAN+rVV10 (solid MoO2) and 448 K in optB88-vdW (solid MoO2), and only the favouring of that solid keeps this from counting. How much of it would form wasn't calculated. At 375 °C rev-vdW-DF2 favours solid C after Mo(C6H6)2, by 0.51 eV an atom; and MoO2 after H2O, by 0.63 eV an atom. The model keeps such atoms on top, for another dose to remove, so a real film may be less pure, or that solid. The precursor's carbon has no sink in the model's main runs, so any that stays shuts the face, and limits the growth by assumption. A lack of deposition by the precursor alone, or a window's upper end, is therefore no sign that it's stable. In the other limit, if its carbon can also become graphite with no barrier, which may be too easy, the precursor alone first goes on depositing at 250 °C in rev-vdW-DF2. Only bare C atoms and chains become graphite, so any other fragments can jam the face, and delay that by over 100 K. Near or below the simulated amounts of O*, DFT's layers rebuild the face or react, so their saturation is unsure, and a real face may go on reacting.", "rev-vdW-DF2": 598.0, "r²SCAN+rVV10": 648.0, "optB88-vdW": 623.0}, {"member": "HCOOH", "note": "None up to 923 K in RPBE. With shared crowding, none. The cycles already deposit from 448 K in rev-vdW-DF2 (solid MoO2), 523 K in r²SCAN+rVV10 (solid MoC) and 448 K in optB88-vdW (solid MoO2), and only the favouring of that solid keeps this from counting. How much of it would form wasn't calculated. The precursor's carbon has no sink in the model's main runs, so any that stays shuts the face, and limits the growth by assumption. A lack of deposition by the precursor alone, or a window's upper end, is therefore no sign that it's stable. In the other limit, if its carbon can also become graphite with no barrier, which may be too easy, the precursor alone first goes on depositing at 250 °C in rev-vdW-DF2. Only bare C atoms and chains become graphite, so any other fragments can jam the face, and delay that by over 100 K. Near or below the simulated amounts of O*, DFT's layers rebuild the face or react, so their saturation is unsure, and a real face may go on reacting.", "rev-vdW-DF2": 823.0, "r²SCAN+rVV10": 823.0, "optB88-vdW": 873.0}, {"member": "N2H4", "note": "None up to 923 K in rev-vdW-DF2, r²SCAN+rVV10, optB88-vdW and RPBE. The precursor's carbon has no sink in the model's main runs, so any that stays shuts the face, and limits the growth by assumption. A lack of deposition by the precursor alone, or a window's upper end, is therefore no sign that it's stable. In the other limit, if its carbon can also become graphite with no barrier, which may be too easy, the precursor alone first goes on depositing at 250 °C in rev-vdW-DF2. Only bare C atoms and chains become graphite, so any other fragments can jam the face, and delay that by over 100 K. Near or below the simulated amounts of N*, DFT's layers rebuild the face or react, so their saturation is unsure, and a real face may go on reacting."}, {"member": "NH3", "note": "None up to 923 K in rev-vdW-DF2, r²SCAN+rVV10, optB88-vdW and RPBE. The precursor's carbon has no sink in the model's main runs, so any that stays shuts the face, and limits the growth by assumption. A lack of deposition by the precursor alone, or a window's upper end, is therefore no sign that it's stable. In the other limit, if its carbon can also become graphite with no barrier, which may be too easy, the precursor alone first goes on depositing at 250 °C in rev-vdW-DF2. Only bare C atoms and chains become graphite, so any other fragments can jam the face, and delay that by over 100 K. Near or below the simulated amounts of N*, DFT's layers rebuild the face or react, so their saturation is unsure, and a real face may go on reacting."}, {"member": "O2", "note": "None up to 923 K in RPBE. With shared crowding, none. The cycles already deposit from 523 K in rev-vdW-DF2 (solid MoO2), 573 K in r²SCAN+rVV10 (solid MoO2) and 548 K in optB88-vdW (solid MoO2), and only the favouring of that solid keeps this from counting. How much of it would form wasn't calculated. At 350 °C rev-vdW-DF2 favours solid C after Mo(C6H6)2, by 0.58 eV an atom; and MoO2 after O2, by 1.55 eV an atom. The model keeps such atoms on top, for another dose to remove, so a real film may be less pure, or that solid. With O2 or O3 alone, all 12 checked published processes of Co, Cu, Ni and W gave oxides, which can't grow in these cycles, so the growth of metallic Mo is probably false. The precursor's carbon has no sink in the model's main runs, so any that stays shuts the face, and limits the growth by assumption. A lack of deposition by the precursor alone, or a window's upper end, is therefore no sign that it's stable. In the other limit, if its carbon can also become graphite with no barrier, which may be too easy, the precursor alone first goes on depositing at 250 °C in rev-vdW-DF2. Only bare C atoms and chains become graphite, so any other fragments can jam the face, and delay that by over 100 K. MoO3 leaves as fast as its vapour pressure in the model allows at 625 to 650 °C in rev-vdW-DF2; 350 °C in RPBE. That rate is an upper bound, and the pressure can be several powers of ten off, so any etching, onset or end of growth there is unsure. Up to 400 °C the film is etched as MoO3 in only some functionals (350 °C in RPBE), so that may be their error. At 350 °C that gas's vapour pressure is about 1e-16 Pa in rev-vdW-DF2, 1e-20 Pa in r²SCAN+rVV10, 1e-17 Pa in optB88-vdW and 1e-5 Pa in RPBE. Near or below the simulated amounts of O*, DFT's layers rebuild the face or react, so their saturation is unsure, and a real face may go on reacting.", "rev-vdW-DF2": 573.0, "r²SCAN+rVV10": 623.0, "optB88-vdW": 623.0}, {"member": "O2 and then H2", "note": "None up to 923 K in RPBE. With shared crowding, 798 K. The cycles already deposit from 523 K in rev-vdW-DF2 (solid MoO2), 573 K in r²SCAN+rVV10 (solid MoO2) and 548 K in optB88-vdW (solid MoO2), and only the favouring of that solid keeps this from counting. How much of it would form wasn't calculated. At 350 °C rev-vdW-DF2 favours solid C after Mo(C6H6)2, by 0.86 eV an atom; and MoO2 after O2, by 1.55 eV an atom. The model keeps such atoms on top, for another dose to remove, so a real film may be less pure, or that solid. The precursor's carbon has no sink in the model's main runs, so any that stays shuts the face, and limits the growth by assumption. A lack of deposition by the precursor alone, or a window's upper end, is therefore no sign that it's stable. In the other limit, if its carbon can also become graphite with no barrier, which may be too easy, the precursor alone first goes on depositing at 250 °C in rev-vdW-DF2. Only bare C atoms and chains become graphite, so any other fragments can jam the face, and delay that by over 100 K. MoO3 leaves as fast as its vapour pressure in the model allows at 625 to 650 °C in rev-vdW-DF2; 300 to 375 °C in RPBE. That rate is an upper bound, and the pressure can be several powers of ten off, so any etching, onset or end of growth there is unsure. At 325 °C in RPBE the cycles don't settle, but swing, and their mean is given. Such swings need the model's uniform layer, and may not be real. Up to 400 °C the film is etched as MoO3 in only some functionals (325 to 400 °C in RPBE), so that may be their error. At 325 °C that gas's vapour pressure is about 1e-17 Pa in rev-vdW-DF2, 1e-21 Pa in r²SCAN+rVV10, 1e-19 Pa in optB88-vdW and 1e-6 Pa in RPBE. Near or below the simulated amounts of O*, DFT's layers rebuild the face or react, so their saturation is unsure, and a real face may go on reacting.", "rev-vdW-DF2": 573.0, "r²SCAN+rVV10": 623.0, "optB88-vdW": 623.0}, {"member": "O3", "note": "None up to 923 K in RPBE. With shared crowding, none. The cycles already deposit from 523 K in rev-vdW-DF2 (solid MoO2), 573 K in r²SCAN+rVV10 (solid MoO2) and 548 K in optB88-vdW (solid MoO2), and only the favouring of that solid keeps this from counting. How much of it would form wasn't calculated. At 350 °C rev-vdW-DF2 favours solid C after Mo(C6H6)2, by 0.58 eV an atom; and MoO2 after O3, by 1.56 eV an atom. The model keeps such atoms on top, for another dose to remove, so a real film may be less pure, or that solid. With O2 or O3 alone, all 12 checked published processes of Co, Cu, Ni and W gave oxides, which can't grow in these cycles, so the growth of metallic Mo is probably false. The precursor's carbon has no sink in the model's main runs, so any that stays shuts the face, and limits the growth by assumption. A lack of deposition by the precursor alone, or a window's upper end, is therefore no sign that it's stable. In the other limit, if its carbon can also become graphite with no barrier, which may be too easy, the precursor alone first goes on depositing at 250 °C in rev-vdW-DF2. Only bare C atoms and chains become graphite, so any other fragments can jam the face, and delay that by over 100 K. MoO3 leaves as fast as its vapour pressure in the model allows at 625 to 650 °C in rev-vdW-DF2; 350 °C in RPBE. That rate is an upper bound, and the pressure can be several powers of ten off, so any etching, onset or end of growth there is unsure. Up to 400 °C the film is etched as MoO3 in only some functionals (350 °C in RPBE), so that may be their error. At 350 °C that gas's vapour pressure is about 1e-16 Pa in rev-vdW-DF2, 1e-20 Pa in r²SCAN+rVV10, 1e-17 Pa in optB88-vdW and 1e-5 Pa in RPBE. Near or below the simulated amounts of O*, DFT's layers rebuild the face or react, so their saturation is unsure, and a real face may go on reacting.", "rev-vdW-DF2": 573.0, "r²SCAN+rVV10": 623.0, "optB88-vdW": 623.0}, {"member": "O3 and then H2", "note": "None up to 923 K in RPBE. With shared crowding, 798 K. The cycles already deposit from 523 K in rev-vdW-DF2 (solid MoO2), 573 K in r²SCAN+rVV10 (solid MoO2) and 548 K in optB88-vdW (solid MoO2), and only the favouring of that solid keeps this from counting. How much of it would form wasn't calculated. At 350 °C rev-vdW-DF2 favours solid C after Mo(C6H6)2, by 0.86 eV an atom; and MoO2 after O3, by 1.56 eV an atom. The model keeps such atoms on top, for another dose to remove, so a real film may be less pure, or that solid. The precursor's carbon has no sink in the model's main runs, so any that stays shuts the face, and limits the growth by assumption. A lack of deposition by the precursor alone, or a window's upper end, is therefore no sign that it's stable. In the other limit, if its carbon can also become graphite with no barrier, which may be too easy, the precursor alone first goes on depositing at 250 °C in rev-vdW-DF2. Only bare C atoms and chains become graphite, so any other fragments can jam the face, and delay that by over 100 K. MoO3 leaves as fast as its vapour pressure in the model allows at 625 to 650 °C in rev-vdW-DF2; 300 to 375 °C in RPBE. That rate is an upper bound, and the pressure can be several powers of ten off, so any etching, onset or end of growth there is unsure. At 325 °C in RPBE the cycles don't settle, but swing, and their mean is given. Such swings need the model's uniform layer, and may not be real. Up to 400 °C the film is etched as MoO3 in only some functionals (325 to 400 °C in RPBE), so that may be their error. At 325 °C that gas's vapour pressure is about 1e-17 Pa in rev-vdW-DF2, 1e-21 Pa in r²SCAN+rVV10, 1e-19 Pa in optB88-vdW and 1e-6 Pa in RPBE. Near or below the simulated amounts of O*, DFT's layers rebuild the face or react, so their saturation is unsure, and a real face may go on reacting.", "rev-vdW-DF2": 573.0, "r²SCAN+rVV10": 623.0, "optB88-vdW": 623.0}], "agreement": {"margin": 25.0, "all methods": {"on_each_member's_sign": {"agree": 6, "disagree": 0}, "on_each_pair's_order": {"agree": 5, "disagree": 0, "too_close_to_tell": 10}}, "r²SCAN+rVV10 against rev-vdW-DF2": {"on_each_member's_sign": {"agree": 6, "disagree": 0}, "on_each_pair's_order": {"agree": 5, "disagree": 0, "too_close_to_tell": 10}, "mean_difference": 41.7, "mean_absolute_difference_as_percent_of_the_mean_size": 6.7, "mean_absolute_difference_in_changes_between_members_as_percent_of_their_mean_size": 18.9}, "optB88-vdW against rev-vdW-DF2": {"on_each_member's_sign": {"agree": 6, "disagree": 0}, "on_each_pair's_order": {"agree": 5, "disagree": 0, "too_close_to_tell": 10}, "mean_difference": 45.8, "mean_absolute_difference_as_percent_of_the_mean_size": 7.4, "mean_absolute_difference_in_changes_between_members_as_percent_of_their_mean_size": 9.4}}}, {"quantity": "the width of the film's window of self-limited growth up to 400 °C, in K (25 for each temperature in it)", "methods_and_checks": ["Our own mean-field simulations of thermal ALD on one face of the film, every 25 °C from 50 to 650 °C, with rate constants from plane-wave DFT: rev-vdW-DF2's structures and vibrations, and each functional's single points. Doses are 10 Pa of the precursor for 2 s and 100 Pa of each co-reactant for 10 s. optB88-vdW is close kin to rev-vdW-DF2, and RPBE has no dispersion, which can give a molecule a false barrier to landing. The model has only the film's own surface and buries free carbon only where a quantity says so, so it can miss the decomposition that ends a real window. It assumes that by-products never return, so that an uphill cycle can run, that a dose of Si or B limits itself, and that just one layer of a compound film can react in a cycle, and mixes freely. It also assumes that H and a co-reactant's own species don't crowd the precursor's, though in DFT's layers they do. Many windows rest on that, so a note gives rev-vdW-DF2's value with shared crowding where it differs. Each cycle has its own list of steps, whose choice can change a carbon-bearing precursor's growth hundreds of times, and decide whether there is any. A full layer can jam, since a step's products need their whole size in it, which can give a false lack of growth. Growth can be very sensitive to those sizes: making one residue 7% smaller cut one cycle's a hundredfold, and giving fragments that differ only in H their own sizes, in place of one, moved some onsets by over 200 K, in several functionals alike. Growth counts as the film's where it's near its composition, the precursor doesn't go on depositing with its residues, and no one foreign solid stays favoured, with over one atom a nm² of its foreign elements on the face, through all the doses (in unlimited growth, the precursor's) of the last cycle, or of most of the last ones where they swing. One usually is after some dose, so a real film may be impure. Growth doesn't count as self-limited where a longer dose of the precursor, or of a co-reactant with Al or Zn, was found to raise the deposit steeply, to several layers. All four functionals put every checked deposition from a halide, a carbonyl or RuO4 too far uphill, by about half of its enthalpy's mean size, so a lack of growth, or etching, may be false even where they agree. This model missed our pass mark against published processes (70% of each outcome right, and temperatures within 50 K, better than guessing their median and 75% in order). So did an earlier version, whose cases guided its changes. It ran at its own doses, on flat faces, and is fitted to no case, but wasn't built blind to any. Growth counted, self-limited or not, at any temperature that the paper tried, unless one foreign solid stayed favoured. The figures are rev-vdW-DF2's. Its new cases are too few for a pass. Of 6 processes that grew the metal, it grew it in 3, but all of those are just old cases with one more dose. In 6 that grew an oxide or a nitride, it grew no metal, but nothing else either. For 7 precursors, its temperatures of decomposition were a mean 219 K from the published ones (42% of the absolute temperature; +162 K with its sign), or 120 K (23%; +40 K) if their carbon can become graphite, against 85 K for guessing their median. Many of the published ones are only upper bounds, and one is disputed. On the old cases, which are no test of the changes, it grew the metal in 19 of the 24 that did (RPBE in 4, and rev-vdW-DF2 in 2 if every adsorbate crowds every other), and wrongly in 3 of the 11 that didn't. It was off by 78 K (16%; +58 K) in 18 lowest reported temperatures of growth, against 47 K for guessing, and by 267 K (50%; +255 K) in 8 of decomposition, or 126 K (24%; +37 K) with graphite, against 86 K. Temperatures outside 50 to 650 °C count as those ends, and without graphite 9 of the 15 precursors didn't decompose below 650 °C. Most of the processes that grew the metal burn the ligands of Ru, Rh or Ir, and none confirms the model's growth from a chloride, or of a silicide or an aluminide. The model also missed our pass mark on published processes for Co, Cu, Ni, Pt, W and four nitrides, with no silicide or aluminide among them. They were listed beforehand, but the model was then changed after runs on closely related cycles, and a few weren't calculated. In rev-vdW-DF2 it grew the metal in 13 of 15 that did (7 if every adsorbate crowds every other, and 4 in RPBE), though two of those were only a Cu precursor's own decomposition. The count stayed at 13 until more of nitrogen's steps were added, which made it 14, but that came after these results had been seen, so the gain is no test. It grew the metal in just 2 of 12 more that had been set aside as poorer tests. It grew a conducting nitride in 2 of 10 that did, and only from 450 °C. Of 28 that gave an oxide, another nitride or nothing, it wrongly grew the conductor in 11 (4 with that crowding), and nothing in 14. With O₂ or O₃ as the only co-reactant, all 12 processes of Co, Cu, Ni and W really gave oxides, but it gave the metal in 7. It was off by a mean 122 K (23% of the absolute temperature; +89 K with its sign) in 11 lowest reported temperatures of growth, most of all on the nitrides, against 79 K for guessing their median. In 11 temperatures of decomposition, many only bounds and none on Cu or Ni, it was off by 264 K (51%; +264 K), or 135 K (26%; +84 K) with graphite, against 66 K. Those figures count as 650 °C the 2 that didn't grow below that, and the 7 that didn't decompose (1 with graphite)."], "members": [{"member": "CH3OH", "note": "The precursor's carbon has no sink in the model's main runs, so any that stays shuts the face, and limits the growth by assumption. A lack of deposition by the precursor alone, or a window's upper end, is therefore no sign that it's stable. In the other limit, if its carbon can also become graphite with no barrier, which may be too easy, the precursor alone first goes on depositing at 250 °C in rev-vdW-DF2. Only bare C atoms and chains become graphite, so any other fragments can jam the face, and delay that by over 100 K.", "rev-vdW-DF2": 0.0, "r²SCAN+rVV10": 0.0, "optB88-vdW": 0.0, "RPBE": 0.0}, {"member": "H2", "note": "The precursor's carbon has no sink in the model's main runs, so any that stays shuts the face, and limits the growth by assumption. A lack of deposition by the precursor alone, or a window's upper end, is therefore no sign that it's stable. In the other limit, if its carbon can also become graphite with no barrier, which may be too easy, the precursor alone first goes on depositing at 250 °C in rev-vdW-DF2. Only bare C atoms and chains become graphite, so any other fragments can jam the face, and delay that by over 100 K.", "rev-vdW-DF2": 0.0, "r²SCAN+rVV10": 0.0, "optB88-vdW": 0.0, "RPBE": 0.0}, {"member": "H2O", "note": "With shared crowding, 0 K. The precursor's own deposition leaves 25 K of rev-vdW-DF2's window if its carbon can also become graphite with no barrier. At 375 °C rev-vdW-DF2 favours solid C after Mo(C6H6)2, by 0.51 eV an atom; and MoO2 after H2O, by 0.63 eV an atom. The model keeps such atoms on top, for another dose to remove, so a real film may be less pure, or that solid. The precursor's carbon has no sink in the model's main runs, so any that stays shuts the face, and limits the growth by assumption. A lack of deposition by the precursor alone, or a window's upper end, is therefore no sign that it's stable. In the other limit, if its carbon can also become graphite with no barrier, which may be too easy, the precursor alone first goes on depositing at 250 °C in rev-vdW-DF2. Only bare C atoms and chains become graphite, so any other fragments can jam the face, and delay that by over 100 K. Near or below the simulated amounts of O*, DFT's layers rebuild the face or react, so their saturation is unsure, and a real face may go on reacting.", "rev-vdW-DF2": 100.0, "r²SCAN+rVV10": 50.0, "optB88-vdW": 75.0, "RPBE": 0.0}, {"member": "HCOOH", "note": "The precursor's carbon has no sink in the model's main runs, so any that stays shuts the face, and limits the growth by assumption. A lack of deposition by the precursor alone, or a window's upper end, is therefore no sign that it's stable. In the other limit, if its carbon can also become graphite with no barrier, which may be too easy, the precursor alone first goes on depositing at 250 °C in rev-vdW-DF2. Only bare C atoms and chains become graphite, so any other fragments can jam the face, and delay that by over 100 K. Near or below the simulated amounts of O*, DFT's layers rebuild the face or react, so their saturation is unsure, and a real face may go on reacting.", "rev-vdW-DF2": 0.0, "r²SCAN+rVV10": 0.0, "optB88-vdW": 0.0, "RPBE": 0.0}, {"member": "N2H4", "note": "The precursor's carbon has no sink in the model's main runs, so any that stays shuts the face, and limits the growth by assumption. A lack of deposition by the precursor alone, or a window's upper end, is therefore no sign that it's stable. In the other limit, if its carbon can also become graphite with no barrier, which may be too easy, the precursor alone first goes on depositing at 250 °C in rev-vdW-DF2. Only bare C atoms and chains become graphite, so any other fragments can jam the face, and delay that by over 100 K. Near or below the simulated amounts of N*, DFT's layers rebuild the face or react, so their saturation is unsure, and a real face may go on reacting.", "rev-vdW-DF2": 0.0, "r²SCAN+rVV10": 0.0, "optB88-vdW": 0.0, "RPBE": 0.0}, {"member": "NH3", "note": "The precursor's carbon has no sink in the model's main runs, so any that stays shuts the face, and limits the growth by assumption. A lack of deposition by the precursor alone, or a window's upper end, is therefore no sign that it's stable. In the other limit, if its carbon can also become graphite with no barrier, which may be too easy, the precursor alone first goes on depositing at 250 °C in rev-vdW-DF2. Only bare C atoms and chains become graphite, so any other fragments can jam the face, and delay that by over 100 K. Near or below the simulated amounts of N*, DFT's layers rebuild the face or react, so their saturation is unsure, and a real face may go on reacting.", "rev-vdW-DF2": 0.0, "r²SCAN+rVV10": 0.0, "optB88-vdW": 0.0, "RPBE": 0.0}, {"member": "O2", "note": "With shared crowding, 0 K. The precursor's own deposition leaves 50 K of rev-vdW-DF2's window if its carbon can also become graphite with no barrier. At 350 °C rev-vdW-DF2 favours solid C after Mo(C6H6)2, by 0.58 eV an atom; and MoO2 after O2, by 1.55 eV an atom. The model keeps such atoms on top, for another dose to remove, so a real film may be less pure, or that solid. With O2 or O3 alone, all 12 checked published processes of Co, Cu, Ni and W gave oxides, which can't grow in these cycles, so the growth of metallic Mo is probably false. The precursor's carbon has no sink in the model's main runs, so any that stays shuts the face, and limits the growth by assumption. A lack of deposition by the precursor alone, or a window's upper end, is therefore no sign that it's stable. In the other limit, if its carbon can also become graphite with no barrier, which may be too easy, the precursor alone first goes on depositing at 250 °C in rev-vdW-DF2. Only bare C atoms and chains become graphite, so any other fragments can jam the face, and delay that by over 100 K. MoO3 leaves as fast as its vapour pressure in the model allows at 625 to 650 °C in rev-vdW-DF2; 350 °C in RPBE. That rate is an upper bound, and the pressure can be several powers of ten off, so any etching, onset or end of growth there is unsure. Up to 400 °C the film is etched as MoO3 in only some functionals (350 °C in RPBE), so that may be their error. At 350 °C that gas's vapour pressure is about 1e-16 Pa in rev-vdW-DF2, 1e-20 Pa in r²SCAN+rVV10, 1e-17 Pa in optB88-vdW and 1e-5 Pa in RPBE. Near or below the simulated amounts of O*, DFT's layers rebuild the face or react, so their saturation is unsure, and a real face may go on reacting.", "rev-vdW-DF2": 125.0, "r²SCAN+rVV10": 75.0, "optB88-vdW": 75.0, "RPBE": 0.0}, {"member": "O2 and then H2", "note": "With shared crowding, 0 K. The precursor's own deposition leaves 25 K of rev-vdW-DF2's window if its carbon can also become graphite with no barrier. At 350 °C rev-vdW-DF2 favours solid C after Mo(C6H6)2, by 0.86 eV an atom; and MoO2 after O2, by 1.55 eV an atom. The model keeps such atoms on top, for another dose to remove, so a real film may be less pure, or that solid. The precursor's carbon has no sink in the model's main runs, so any that stays shuts the face, and limits the growth by assumption. A lack of deposition by the precursor alone, or a window's upper end, is therefore no sign that it's stable. In the other limit, if its carbon can also become graphite with no barrier, which may be too easy, the precursor alone first goes on depositing at 250 °C in rev-vdW-DF2. Only bare C atoms and chains become graphite, so any other fragments can jam the face, and delay that by over 100 K. MoO3 leaves as fast as its vapour pressure in the model allows at 625 to 650 °C in rev-vdW-DF2; 300 to 375 °C in RPBE. That rate is an upper bound, and the pressure can be several powers of ten off, so any etching, onset or end of growth there is unsure. At 325 °C in RPBE the cycles don't settle, but swing, and their mean is given. Such swings need the model's uniform layer, and may not be real. Up to 400 °C the film is etched as MoO3 in only some functionals (325 to 400 °C in RPBE), so that may be their error. At 325 °C that gas's vapour pressure is about 1e-17 Pa in rev-vdW-DF2, 1e-21 Pa in r²SCAN+rVV10, 1e-19 Pa in optB88-vdW and 1e-6 Pa in RPBE. Near or below the simulated amounts of O*, DFT's layers rebuild the face or react, so their saturation is unsure, and a real face may go on reacting.", "rev-vdW-DF2": 125.0, "r²SCAN+rVV10": 75.0, "optB88-vdW": 75.0, "RPBE": 0.0}, {"member": "O3", "note": "With shared crowding, 0 K. The precursor's own deposition leaves 50 K of rev-vdW-DF2's window if its carbon can also become graphite with no barrier. At 350 °C rev-vdW-DF2 favours solid C after Mo(C6H6)2, by 0.58 eV an atom; and MoO2 after O3, by 1.56 eV an atom. The model keeps such atoms on top, for another dose to remove, so a real film may be less pure, or that solid. With O2 or O3 alone, all 12 checked published processes of Co, Cu, Ni and W gave oxides, which can't grow in these cycles, so the growth of metallic Mo is probably false. The precursor's carbon has no sink in the model's main runs, so any that stays shuts the face, and limits the growth by assumption. A lack of deposition by the precursor alone, or a window's upper end, is therefore no sign that it's stable. In the other limit, if its carbon can also become graphite with no barrier, which may be too easy, the precursor alone first goes on depositing at 250 °C in rev-vdW-DF2. Only bare C atoms and chains become graphite, so any other fragments can jam the face, and delay that by over 100 K. MoO3 leaves as fast as its vapour pressure in the model allows at 625 to 650 °C in rev-vdW-DF2; 350 °C in RPBE. That rate is an upper bound, and the pressure can be several powers of ten off, so any etching, onset or end of growth there is unsure. Up to 400 °C the film is etched as MoO3 in only some functionals (350 °C in RPBE), so that may be their error. At 350 °C that gas's vapour pressure is about 1e-16 Pa in rev-vdW-DF2, 1e-20 Pa in r²SCAN+rVV10, 1e-17 Pa in optB88-vdW and 1e-5 Pa in RPBE. Near or below the simulated amounts of O*, DFT's layers rebuild the face or react, so their saturation is unsure, and a real face may go on reacting.", "rev-vdW-DF2": 125.0, "r²SCAN+rVV10": 75.0, "optB88-vdW": 75.0, "RPBE": 0.0}, {"member": "O3 and then H2", "note": "With shared crowding, 0 K. The precursor's own deposition leaves 25 K of rev-vdW-DF2's window if its carbon can also become graphite with no barrier. At 350 °C rev-vdW-DF2 favours solid C after Mo(C6H6)2, by 0.86 eV an atom; and MoO2 after O3, by 1.56 eV an atom. The model keeps such atoms on top, for another dose to remove, so a real film may be less pure, or that solid. The precursor's carbon has no sink in the model's main runs, so any that stays shuts the face, and limits the growth by assumption. A lack of deposition by the precursor alone, or a window's upper end, is therefore no sign that it's stable. In the other limit, if its carbon can also become graphite with no barrier, which may be too easy, the precursor alone first goes on depositing at 250 °C in rev-vdW-DF2. Only bare C atoms and chains become graphite, so any other fragments can jam the face, and delay that by over 100 K. MoO3 leaves as fast as its vapour pressure in the model allows at 625 to 650 °C in rev-vdW-DF2; 300 to 375 °C in RPBE. That rate is an upper bound, and the pressure can be several powers of ten off, so any etching, onset or end of growth there is unsure. At 325 °C in RPBE the cycles don't settle, but swing, and their mean is given. Such swings need the model's uniform layer, and may not be real. Up to 400 °C the film is etched as MoO3 in only some functionals (325 to 400 °C in RPBE), so that may be their error. At 325 °C that gas's vapour pressure is about 1e-17 Pa in rev-vdW-DF2, 1e-21 Pa in r²SCAN+rVV10, 1e-19 Pa in optB88-vdW and 1e-6 Pa in RPBE. Near or below the simulated amounts of O*, DFT's layers rebuild the face or react, so their saturation is unsure, and a real face may go on reacting.", "rev-vdW-DF2": 125.0, "r²SCAN+rVV10": 75.0, "optB88-vdW": 75.0, "RPBE": 0.0}], "agreement": {"margin": 25.0, "all methods but RPBE": {"on_each_member's_sign": {"agree": 5, "disagree": 0, "too_close_to_tell": 5}, "on_each_pair's_order": {"agree": 25, "disagree": 0, "too_close_to_tell": 20}}, "all methods": {"on_each_member's_sign": {"agree": 0, "disagree": 0, "too_close_to_tell": 10}, "on_each_pair's_order": {"agree": 0, "disagree": 0, "too_close_to_tell": 45}}, "r²SCAN+rVV10 against rev-vdW-DF2": {"on_each_member's_sign": {"agree": 5, "disagree": 0, "too_close_to_tell": 5}, "on_each_pair's_order": {"agree": 25, "disagree": 0, "too_close_to_tell": 20}, "mean_difference": -25.0, "mean_absolute_difference_as_percent_of_the_mean_size": 41.7, "mean_absolute_difference_in_changes_between_members_as_percent_of_their_mean_size": 40.3}, "optB88-vdW against rev-vdW-DF2": {"on_each_member's_sign": {"agree": 5, "disagree": 0, "too_close_to_tell": 5}, "on_each_pair's_order": {"agree": 25, "disagree": 0, "too_close_to_tell": 20}, "mean_difference": -22.5, "mean_absolute_difference_as_percent_of_the_mean_size": 37.5, "mean_absolute_difference_in_changes_between_members_as_percent_of_their_mean_size": 39.5}, "RPBE against rev-vdW-DF2": {"on_each_member's_sign": {"agree": 0, "disagree": 0, "too_close_to_tell": 10}, "on_each_pair's_order": {"agree": 0, "disagree": 0, "too_close_to_tell": 45}, "mean_difference": -60.0, "mean_absolute_difference_as_percent_of_the_mean_size": 100.0, "mean_absolute_difference_in_changes_between_members_as_percent_of_their_mean_size": 100.0}}}]}